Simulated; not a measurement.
{"formula": "Ca3In2P4", "space_group": "C2/c", "property": "elastic stiffness", "method": {"name": "r²SCAN, from the stresses under strains of about 1% with the atoms relaxed, at 0 K", "program": "dft", "known_error": "In our tests of r²SCAN on semiconductors and insulators without moments, the bulk modulus was typically 6% from the measured one (167 crystals), and the shear modulus 4%, mostly too high (57)."}, "notes": ["The constants are the independent ones, in Voigt's notation, with x along a and y in the plane of a and b.", "The first three moduli are a polycrystal's, as Hill's means of Reuss's and Voigt's bounds, and they give the sound speeds and the Debye temperature. The hydrostatic bulk modulus is a single crystal's, in the limit of zero pressure. The minimum conductivity is Cahill's estimate of what vibrations alone would carry in the same solid fully disordered, at high temperature, and isn't the crystal's.", "An elastically stable crystal can still have unstable vibrations.", "The remaining notes are on the crystal's structure and ground state.", "The gap in r²SCAN is typically 20 to 30% too narrow, by our tests."], "caution": "Some of these results are doubtful; see the notes after them.", "structure": {"cell": {"a": 12.874, "b": 10.026, "c": 7.003, "beta": 90.99}, "sites": [["Ca", "4e", 0, 0.0962, 0.25], ["Ca", "8f", 0.1222, 0.3769, 0.0237], ["In", "8f", 0.1952, 0.1245, 0.5985], ["P", "8f", 0.1073, 0.3346, 0.4515], ["P", "8f", 0.1455, 0.0976, 0.9455]], "relaxed_in": "r²SCAN", "starting_structure": "a guess, made by putting other elements into another crystal's structure, and relaxing or resizing it with learned potentials"}, "values": {"bulk_modulus_GPa": 46.2, "shear_modulus_GPa": 26.4, "young_modulus_GPa": 66.6, "poisson_ratio": 0.26, "elastically_stable": true, "elastic_constants_GPa": {"C11": 99.4, "C12": 31.6, "C13": 27.5, "C22": 119, "C23": 46.7, "C33": 45.9, "C44": 28.1, "C55": 33.5, "C66": 37.7, "C15": -2.4, "C25": -2.6, "C35": -10.7, "C46": -6.7}, "density_g_per_cm3": 3.48, "hydrostatic_bulk_modulus_GPa": 39.5, "bulk_modulus_bounds_GPa": [39.5, 52.9], "shear_modulus_bounds_GPa": [22.4, 30.5], "universal_anisotropy_index": 2.1, "bulk_over_shear_modulus": 1.75, "young_moduli_along_x_y_z_GPa": [82.3, 69.6, 22.5], "linear_compressibilities_along_x_y_z_per_TPa": [4.54, -1.31, 22.1], "longitudinal_sound_speed_km_per_s": 4.84, "transverse_sound_speed_km_per_s": 2.75, "mean_sound_speed_km_per_s": 3.06, "debye_temperature_K": 311, "minimum_lattice_thermal_conductivity_W_per_m_K": 0.67}, "ground_state": {"method": "r²SCAN", "program": "dft", "energy_above_hull_meV_per_atom": 44, "magnetic_order": "none"}, "notes_on_the_results": {"notes": ["The crystal is so anisotropic that its polycrystal's shear modulus, and what follows from that, is only a rough guide.", "The remaining notes are on the crystal's structure and ground state.", "The crystal lies 44 meV per atom above another structure of this formula, one built by analogy with a form of Ca₃In₂As₄, in space group Pnnm."]}, "run_times": {"this_property": ["r²SCAN relaxation in a fixed cell for the elastic constants, 9 runs (18 atoms, 36 k-points): from 12 s (3 steps) to 20 s (4 steps) on 16 vCPUs (AMD EPYC), summing to 2.3 min."]}}